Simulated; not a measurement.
{"property": "nucleation of a metal on a surface: a small cluster, flat against heaped", "metal": "Nb", "atoms": 2, "substrate": "bare wurtzite ZnO(10-10)", "series": ["Nb clusters on bare wurtzite ZnO(10-10), by the number of atoms", "Clusters of 2 atoms on bare wurtzite ZnO(10-10), by the metal", "Clusters of 2 Nb atoms, by the substrate"], "slab": "The slab was cut from the bulk crystal, with 4 bilayers, of which the lowest 2 are held. Its back is bare and relaxed. Its cell has 128 atoms.", "method": "Plane-wave PAW DFT, with a dipole correction, a 2×2 k-mesh shifted off Γ and 0.03 eV of Gaussian smearing, from which the energies are extrapolated to none. r²SCAN+rVV10 (cutoff 570 eV) chose the structures. PBEsol (510 eV) and rev-vdW-DF2 (510 eV) relaxed those again wherever they give a value, with no wider search. All are on r²SCAN+rVV10's lattice. HSE06+D3(BJ) (510 eV) gives single points on r²SCAN+rVV10's structures. In the DFT code each final energy had a search for lower electronic states with collinear spins, which doesn't try every magnetic order. There is no spin–orbit, zero-point or thermal term, and no vibrations were calculated. The free atom is in each method's lowest state, which needn't be the real atom's.", "search": "The learned potentials PET-MAD-S v1.6.0 and PET-OMat-S v1.0.0 (with D3) and a third one relaxed 350 random, grown and altered starts, and any that split or came within 4.3 Å of its periodic image was dropped. r²SCAN+rVV10 at 450 eV on a 1×1 k-mesh shifted off Γ began to relax 11 of their low structures, and went on with 2, of which 2 had the full settings. A potential also chose some of the relaxations' steps, but every structure here ends on DFT's own forces (at most 0.06 eV/Å, or 0.08 in the other relaxed methods).", "definitions": "A cluster is heaped if an atom sits on top of others, or stands over 1.2 Å above one and clearly further from the slab, so an upright one counts. Any other is called flat, and can be tilted, puckered or even three-dimensional. Either may be a saddle. One under which a bond of the slab has parted counts apart, as reacted. Reactions, alloying and defects weren't searched for. But for their difference, the energies are of the lower of flat and heaped, and a positive binding is a gain.", "known_errors": "This method missed our own marks against measurements. In r²SCAN+rVV10, dimers' binding on metals had a median error of 47% (0.09 eV; always guessing the measured median gives 34%), too strong in 6 of 14, with the right sign in 10 of 11 changes over 0.1 eV. Lone atoms' binding, nearly all on metals, had a median error of 26% (0.53 eV; always guessing the measured median gives 15%), too strong in 21 of 26, with the right sign in 48 of 62 changes over 0.1 eV. Whether the flat cluster of six is the lower gave the observed wetting in 50 of 59 pairs, and wrongly said 'wets' in 9 and 'does not wet' in 0, while guessing that metals alone are wetted gets 50. No nitride, silica or passivated face was among these. A search of twice the effort from another seed, on 25 random pairs of this sort, ended over 0.1 eV lower for 8 of 129 structures and as much higher for 1 (by at most 1.2 eV, or 11% of that one's binding against free atoms). It found 6 forms that the first hadn't, and missed 3. With a denser mesh (and a metal one layer thicker) or a wider sheet, the binding per atom of 12 clusters of four against free atoms moved by at most 0.09 eV (2%). Heaped less flat moved by at most 0.11 eV (10% of its mean size), but for one case whose new search missed the lowest heap, by 2.0 eV.", "doubts": ["Some of these results are doubtful; see the notes after them."], "energies_eV": {"binding per atom, against lone adatoms": {"r²SCAN+rVV10": 1.08, "HSE06+D3(BJ)": 0.99}, "binding of the last atom, against a lone adatom": {"r²SCAN+rVV10": 2.16, "HSE06+D3(BJ)": 1.98}, "energy per atom over the bulk metal": {"r²SCAN+rVV10": 2.25}, "binding per atom, against free atoms": {"r²SCAN+rVV10": 4.51, "HSE06+D3(BJ)": 4.28}}, "agreement_on_the_sign": {"binding per atom, against lone adatoms": "all 2 methods agree"}, "changes_of_form": ["In PBEsol the flat cluster reacted with the surface.", "In rev-vdW-DF2 the flat cluster reacted with the surface."], "forms_not_found": {"heaped": "The potentials' search gave no heaped structure, so DFT tried none."}, "reacted_over_the_lowest_intact_in_r²SCAN+rVV10_eV": -3.03, "structures_in_r²SCAN+rVV10": {"surface_cell_ang": [[12.9, 0.0], [0.0, 10.39]], "flat": {"shape": "a line", "raised_atoms": 0, "distances_between_neighbours_ang": [2.55], "each_atom's_nearest_in_the_slab_ang": ["O 1.93", "O 2.04, O 2.04"], "heights_over_the_clean_slab's_highest_atom_but_H_ang": [0.87, 1.32], "largest_move_of_a_slab_atom_but_H_ang": 0.9, "bader_charge_e": 2.26, "atoms'_Hirshfeld_moments_muB": [0.2, -1.0], "moment_of_the_cell_muB": -0.5, "work_function_eV": 3.84, "binding_within_the_cluster_lifted_off_and_frozen_eV": 2.38, "binding_of_that_frozen_cluster_to_the_slab_eV": 6.63, "distance_to_its_periodic_image_ang": 7.9, "atoms_from_its_middle_ang": ["Nb 0.00 -1.26 -0.22", "Nb 0.00 1.26 0.22"], "nearest_slab_atoms_ang": ["O 0.00 -0.92 -2.13", "O 1.50 2.05 -0.90", "O -1.51 2.06 -0.90", "O -1.48 -3.08 -1.01", "O 1.48 -3.09 -1.00", "Zn 2.14 0.02 -0.71", "Zn -2.14 0.03 -0.71", "Zn 0.00 -2.88 -2.33", "Zn 0.00 2.70 -2.10"]}, "reacted": {"shape": "a line", "distances_between_neighbours_ang": [2.9], "each_atom's_nearest_in_the_slab_ang": ["O 1.82, O 2.10", "O 1.77"], "heights_over_the_clean_slab's_highest_atom_but_H_ang": [-0.04, 0.16], "slab_bonds_parted": {"O–Zn": 8}, "largest_move_of_a_slab_atom_but_H_ang": 4.04, "bader_charge_e": 3.43, "atoms'_Hirshfeld_moments_muB": [0.6, 0.2], "moment_of_the_cell_muB": 1.1, "work_function_eV": 4.01, "distance_to_its_periodic_image_ang": 10.0, "atoms_from_its_middle_ang": ["Nb -1.44 0.13 -0.10", "Nb 1.44 -0.13 0.10"], "nearest_slab_atoms_ang": ["O 1.71 -0.22 1.85", "O -1.82 1.91 0.00", "O 3.00 -1.00 -0.98", "O -0.05 -1.06 -1.11", "O -3.05 -0.98 -0.88", "Zn 0.32 2.12 -0.87", "Zn -0.22 -0.92 2.08", "Zn 2.91 2.08 -0.82", "Zn -3.52 2.28 -0.97", "Zn -0.06 -0.35 -3.01", "Zn 4.73 -0.23 -0.41", "O -0.08 1.59 -2.83", "Zn -3.27 -0.42 -2.89"]}}, "states_in_HSE06+D3(BJ)": {"flat": {"moment_of_the_cell_muB": 0.0, "highest_filled_and_lowest_empty_level_on_the_mesh_from_the_vacuum_eV": [-3.61, -3.47]}, "clean slab": {"band_edges_from_the_vacuum_on_a_2x2_mesh_through_Gamma_eV": [-6.7, -4.17]}}, "lone_adatom": {"binding_against_the_free_atom_eV": {"r²SCAN+rVV10": 3.43, "PBEsol": 3.92, "rev-vdW-DF2": 4.01, "HSE06+D3(BJ)": 3.29}, "in_r²SCAN+rVV10": {"each_atom's_nearest_in_the_slab_ang": ["O 2.09, O 2.10"], "heights_over_the_clean_slab's_highest_atom_but_H_ang": [1.35], "largest_move_of_a_slab_atom_but_H_ang": 0.52, "bader_charge_e": 0.93, "atoms'_Hirshfeld_moments_muB": [2.7], "moment_of_the_cell_muB": 3.0, "highest_filled_and_lowest_empty_level_on_the_mesh_from_the_vacuum_eV": [-4.15, -3.85]}}, "free_atom's_unpaired_electrons": {"r²SCAN+rVV10": 5.0, "PBEsol": 5.0, "rev-vdW-DF2": 5.0, "HSE06+D3(BJ)": 5.0}, "bulk_metal_cohesive_energy_eV": {"r²SCAN+rVV10": 6.76, "PBEsol": 7.7, "rev-vdW-DF2": 7.34}, "clean_slab_in_r²SCAN+rVV10": {"band_edges_from_the_vacuum_on_a_2x2_mesh_through_Gamma_eV": [-5.91, -4.65]}, "notes_on_the_results": {"doubts": ["With 1 and 2 Nb a reacted structure lies lower in r²SCAN+rVV10, so the intact ones that the energies use are only metastable.", "The program questioned the state or energy of the flat cluster in HSE06+D3(BJ) (gap_may_close), the free atom in PBEsol (fractionally_occupied_shell) and the free atom in rev-vdW-DF2 (fractionally_occupied_shell)."]}, "run_times": ["relaxations with a learned potential, and not DFT, 5 runs (129 to 130 atoms): 1 to 15 s each on one shared H100.", "search for a cluster's structures on the learned potential PET-MAD-S v1.6.0, 2 runs (129 to 130 atoms): 545 to 822 s each on 8 vCPUs (AMD EPYC).", "search for a cluster's structures on the learned potential PET-OMat-S v1.0.0, 2 runs (129 to 130 atoms): 518 to 636 s each on 8 vCPUs (AMD EPYC).", "r²SCAN+rVV10 points of a first look at a cluster, in the DFT code, 10 runs (129 to 130 atoms): 15 to 27 s each on one H100.", "r²SCAN+rVV10 points of a first look at a cluster (first steps chosen on PET-MAD-S v1.6.0, corrected to them), in the DFT code, 5 runs (129 to 130 atoms): 25 to 51 s each on one H100.", "r²SCAN+rVV10 points of a first look at a cluster (first steps chosen on PET-OMat-S v1.0.0, corrected to them), in the DFT code, 6 runs (129 to 130 atoms): 22 to 50 s each on one H100.", "r²SCAN+rVV10 points that relax a cluster, in the DFT code, 2 runs (129 to 130 atoms): 17 to 21 s each on one H100.", "r²SCAN+rVV10 points that relax a cluster (first steps chosen on PET-OMat-S v1.0.0, corrected to them), in the DFT code, 3 runs (129 to 130 atoms): 28 to 46 s each on one H100.", "r²SCAN+rVV10 points that relax a cluster, with the search for lower states, in the DFT code, 3 runs (129 to 130 atoms): 46 to 64 s each on one H100.", "r²SCAN+rVV10 points that relax a cluster, with the search for lower states (first steps chosen on PET-OMat-S v1.0.0, corrected to them), in the DFT code, 2 runs (129 to 130 atoms): 47 to 168 s each on one H100.", "PBEsol points that relax a cluster, with the search for lower states, in the DFT code (130 atoms): 46 s on one H100.", "rev-vdW-DF2 points that relax a cluster, with the search for lower states, in the DFT code (130 atoms): 49 s on one H100.", "HSE06+D3(BJ) single point of a cluster on its slab, with the search for lower states, in the DFT code, 2 runs (129 to 130 atoms): 90 to 101 s each on one H100.", "r²SCAN+rVV10 single points of a cluster lifted off its slab, with the search for lower states, in the DFT code (2 atoms): 23 s on one H100.", "r²SCAN+rVV10 relaxation of a clean slab (128 atoms): 218 s on 16 vCPUs (AMD EPYC).", "test of whether clusters break a slab's bonds, on the learned potential PET-MAD-S v1.6.0 (132 atoms): 263 s on 4 vCPUs (AMD EPYC).", "test of whether clusters break a slab's bonds, on the learned potential PET-OMat-S v1.0.0 (132 atoms): 239 s on 4 vCPUs (AMD EPYC).", "drawing of a cluster's random starts, 14 runs (129 to 134 atoms): 3 to 5 s each on 4 vCPUs (AMD EPYC).", "r²SCAN+rVV10 points that relax a cluster (first steps chosen on PET-MAD-S v1.6.0, corrected to them), in the DFT code (129 atoms): 56 s on one H100.", "r²SCAN+rVV10 points that relax a cluster, with the search for lower states (first steps chosen on PET-MAD-S v1.6.0, corrected to them), in the DFT code (129 atoms): 44 s on one H100.", "PBEsol relaxation of a clean slab, 2 runs (128 atoms): 20 to 244 s each on 16 vCPUs (AMD EPYC).", "PBEsol points that relax a cluster, with the search for lower states (first steps chosen on PET-OMat-S v1.0.0, corrected to them), in the DFT code (129 atoms): 58 s on one H100.", "rev-vdW-DF2 relaxation of a clean slab, 2 runs (128 atoms): 34 to 273 s each on 16 vCPUs (AMD EPYC).", "rev-vdW-DF2 points that relax a cluster, with the search for lower states (first steps chosen on PET-OMat-S v1.0.0, corrected to them), in the DFT code (129 atoms): 66 s on one H100.", "r²SCAN+rVV10 single point of a clean slab, with the search for lower states, in the DFT code (128 atoms): 152 s on 16 vCPUs (AMD EPYC).", "r²SCAN+rVV10 states of a free atom in the DFT code (1 atoms): 95 s on 8 vCPUs (AMD EPYC).", "r²SCAN+rVV10 relaxation of a bulk metal in the DFT code (1 atoms): 14 s on 8 vCPUs (AMD EPYC).", "r²SCAN+rVV10 single point of a clean slab, for its band edges, in the DFT code (128 atoms): 11 s on one H200.", "PBEsol single point of a clean slab, with the search for lower states, in the DFT code (128 atoms): 90 s on 16 vCPUs (AMD EPYC).", "PBEsol states of a free atom in the DFT code (1 atoms): 17 s on 8 vCPUs (AMD EPYC).", "PBEsol relaxation of a bulk metal in the DFT code (1 atoms): 14 s on 8 vCPUs (AMD EPYC).", "rev-vdW-DF2 single point of a clean slab, with the search for lower states, in the DFT code (128 atoms): 140 s on 16 vCPUs (AMD EPYC).", "rev-vdW-DF2 states of a free atom in the DFT code (1 atoms): 48 s on 8 vCPUs (AMD EPYC).", "rev-vdW-DF2 relaxation of a bulk metal in the DFT code (1 atoms): 13 s on 8 vCPUs (AMD EPYC).", "HSE06+D3(BJ) single point of a clean slab, with the search for lower states, in the DFT code (128 atoms): 55 s on one H200.", "HSE06+D3(BJ) states of a free atom in the DFT code (1 atoms): 251 s on 8 vCPUs (AMD EPYC).", "HSE06+D3(BJ) single point of a clean slab, for its band edges, in the DFT code (128 atoms): 12 s on one H200."]}